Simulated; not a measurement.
{"series": "Domain walls in GaN, on its own relaxed lattice", "what_changes": "the wall", "about": "These values are gathered from the members' own records, and the series may have further members that aren't given here. A pair of members is compared in the methods that have both. The methods disagree on it if two put it in opposite orders, each by more than any stated margin, and it's otherwise too close to tell if one is within that margin. Signs are counted likewise. A percentage is null where the mean size is within the margin. Agreement between methods doesn't show that they're right.", "quantities": [{"quantity": "the wall's energy, in mJ/m²", "methods_and_checks": ["Plane-wave PAW DFT at 0 K in the DFT code. r²SCAN+rVV10, r²SCAN and PBEsol each have their own structures, and the LDA and HSE06 are single points on the first's, scaled to their own lattices. No directly measured wall energy was found to check these against."], "members": [{"member": "180° wall on (10-10), the zigzag inversion boundary IDB*", "r²SCAN+rVV10": 342.5, "r²SCAN": 322.2, "PBEsol": 319.3, "LDA": 348.6, "HSE06": 311.3}, {"member": "180° wall on (11-20), the armchair inversion boundary", "r²SCAN+rVV10": 398.5, "r²SCAN": 374.6, "PBEsol": 371.5, "LDA": 405.1, "HSE06": 362.2}, {"member": "180° wall on (21-30), an IDB* with a kink every 2½ cells, whose step moves those kinks", "r²SCAN+rVV10": 389.9, "r²SCAN": 366.6, "PBEsol": 363.6, "LDA": 396.6, "HSE06": 354.4}, {"member": "180° wall on (31-40), an IDB* with a kink every 3½ cells, whose step moves those kinks", "r²SCAN+rVV10": 381.1, "r²SCAN": 358.4, "PBEsol": 355.3, "LDA": 387.8, "HSE06": 346.4}], "agreement": {"margin": 2.0, "all methods": {"on_each_member's_sign": {"agree": 4, "disagree": 0}, "on_each_pair's_order": {"agree": 6, "disagree": 0}}, "r²SCAN against r²SCAN+rVV10": {"on_each_member's_sign": {"agree": 4, "disagree": 0}, "on_each_pair's_order": {"agree": 6, "disagree": 0}, "mean_difference": -22.5, "mean_absolute_difference_as_percent_of_the_mean_size": 6.0, "mean_absolute_difference_in_changes_between_members_as_percent_of_their_mean_size": 6.4}, "PBEsol against r²SCAN+rVV10": {"on_each_member's_sign": {"agree": 4, "disagree": 0}, "on_each_pair's_order": {"agree": 6, "disagree": 0}, "mean_difference": -25.6, "mean_absolute_difference_as_percent_of_the_mean_size": 6.8, "mean_absolute_difference_in_changes_between_members_as_percent_of_their_mean_size": 6.7}, "LDA against r²SCAN+rVV10": {"on_each_member's_sign": {"agree": 4, "disagree": 0}, "on_each_pair's_order": {"agree": 6, "disagree": 0}, "mean_difference": 6.53, "mean_absolute_difference_as_percent_of_the_mean_size": 1.7, "mean_absolute_difference_in_changes_between_members_as_percent_of_their_mean_size": 1.1}, "HSE06 against r²SCAN+rVV10": {"on_each_member's_sign": {"agree": 4, "disagree": 0}, "on_each_pair's_order": {"agree": 6, "disagree": 0}, "mean_difference": -34.4, "mean_absolute_difference_as_percent_of_the_mean_size": 9.1, "mean_absolute_difference_in_changes_between_members_as_percent_of_their_mean_size": 9.1}}}, {"quantity": "the barrier to one step of the whole wall, in mJ/m²", "methods_and_checks": ["Plane-wave PAW DFT at 0 K in the DFT code. r²SCAN+rVV10, r²SCAN and PBEsol each have their own structures, and the LDA and HSE06 are single points on the first's, scaled to their own lattices. These barriers are for a periodic cell, and none has been checked against a measurement. In AlN eight defects' effects on one changed by 100% of their mean size, on average, in a cell of twice the area."], "members": [{"member": "180° wall on (10-10), the zigzag inversion boundary IDB*", "r²SCAN+rVV10": 555.9, "r²SCAN": 550.2, "PBEsol": 531.9, "LDA": 566.5, "HSE06": 552.3}, {"member": "180° wall on (11-20), the armchair inversion boundary", "r²SCAN+rVV10": 317.5, "r²SCAN": 315.4, "PBEsol": 304.1, "LDA": 323.9, "HSE06": 316.7}, {"member": "180° wall on (21-30), an IDB* with a kink every 2½ cells, whose step moves those kinks", "r²SCAN+rVV10": 209.3, "r²SCAN": 207.9, "PBEsol": 200.5, "LDA": 213.5, "HSE06": 208.5}, {"member": "180° wall on (31-40), an IDB* with a kink every 3½ cells, whose step moves those kinks", "r²SCAN+rVV10": 153.8, "r²SCAN": 152.7, "PBEsol": 147.3, "LDA": 156.8, "HSE06": 153.1}], "agreement": {"margin": 2.0, "all methods": {"on_each_member's_sign": {"agree": 4, "disagree": 0}, "on_each_pair's_order": {"agree": 6, "disagree": 0}}, "r²SCAN against r²SCAN+rVV10": {"on_each_member's_sign": {"agree": 4, "disagree": 0}, "on_each_pair's_order": {"agree": 6, "disagree": 0}, "mean_difference": -2.57, "mean_absolute_difference_as_percent_of_the_mean_size": 0.8, "mean_absolute_difference_in_changes_between_members_as_percent_of_their_mean_size": 1.1}, "PBEsol against r²SCAN+rVV10": {"on_each_member's_sign": {"agree": 4, "disagree": 0}, "on_each_pair's_order": {"agree": 6, "disagree": 0}, "mean_difference": -13.2, "mean_absolute_difference_as_percent_of_the_mean_size": 4.3, "mean_absolute_difference_in_changes_between_members_as_percent_of_their_mean_size": 4.3}, "LDA against r²SCAN+rVV10": {"on_each_member's_sign": {"agree": 4, "disagree": 0}, "on_each_pair's_order": {"agree": 6, "disagree": 0}, "mean_difference": 6.05, "mean_absolute_difference_as_percent_of_the_mean_size": 2.0, "mean_absolute_difference_in_changes_between_members_as_percent_of_their_mean_size": 1.9}, "HSE06 against r²SCAN+rVV10": {"on_each_member's_sign": {"agree": 4, "disagree": 0}, "on_each_pair's_order": {"agree": 6, "disagree": 0}, "mean_difference": -1.48, "mean_absolute_difference_as_percent_of_the_mean_size": 0.5, "mean_absolute_difference_in_changes_between_members_as_percent_of_their_mean_size": 0.7}}}]}